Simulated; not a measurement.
{"series": "On Ni(111) with an adatom, one Ni atom takes 1 of an anionic ligand", "what_changes": "the ligand", "about": "These values are gathered from the members' own records, and the series may have further members that aren't given here. A pair of members is compared in the methods that have both. The methods disagree on it if two put it in opposite orders, each by more than any stated margin, and it's otherwise too close to tell if one is within that margin. Signs are counted likewise. A percentage is null where the mean size is within the margin. Agreement between methods doesn't show that they're right.", "quantities": [{"quantity": "the energy to take up the last ligand from its acid, in eV", "methods_and_checks": ["A model of a step in thermal atomic layer etching. Materials and reagents are varied systematically, so this pair needn't be a known or workable etch. Each value is the energy of its equation's right side less the left, so a large positive one is a very unfavourable step. What isn't in square brackets is a gas. Each gas is the one written molecule, though some would condense or form dimers, as those of Al and Ga do strongly. Plane-wave PAW DFT, with no zero-point terms. Learned potentials proposed the structures, r²SCAN+rVV10 converged them, and any other method is a single point on those. RPBE has no dispersion term, so can put a state that dispersion binds, as it does a large adsorbed molecule, far too high. This sort of step hasn't been checked against measurements on surfaces."], "members": [{"member": "CH₃COO", "note": "[surface] + CH₃COOH → [Ni with 1 CH₃COO] + 0.5 H₂.", "r²SCAN+rVV10": -1.72, "rev-vdW-DF2": -1.28, "RPBE": -0.61}, {"member": "HCOO", "note": "[surface] + HCOOH → [Ni with 1 HCOO] + 0.5 H₂.", "r²SCAN+rVV10": -1.72, "rev-vdW-DF2": -1.27, "RPBE": -0.67}, {"member": "hfac", "note": "[surface] + Hhfac → [Ni with 1 hfac] + 0.5 H₂. A ligand's carbon atoms bond to the terrace. The surface has reduced one hfac or more, by their Bader charges. hfac is hexafluoroacetylacetonate.", "r²SCAN+rVV10": -2.43, "rev-vdW-DF2": -1.47, "RPBE": 0.7}, {"member": "tfac", "note": "[surface] + Htfac → [Ni with 1 tfac] + 0.5 H₂. A ligand's carbon atoms bond to the terrace. tfac is trifluoroacetylacetonate.", "r²SCAN+rVV10": -2.11, "rev-vdW-DF2": -1.36, "RPBE": 0.43}], "agreement": {"margin": 0.03, "rev-vdW-DF2 against r²SCAN+rVV10": {"on_each_member's_sign": {"agree": 4, "disagree": 0}, "on_each_pair's_order": {"agree": 5, "disagree": 0, "too_close_to_tell": 1}, "mean_difference": 0.65, "mean_absolute_difference_as_percent_of_the_mean_size": 32.6, "mean_absolute_difference_in_changes_between_members_as_percent_of_their_mean_size": 73.8}, "RPBE against r²SCAN+rVV10": {"on_each_member's_sign": {"agree": 2, "disagree": 2}, "on_each_pair's_order": {"agree": 0, "disagree": 5, "too_close_to_tell": 1}, "mean_difference": 1.96, "mean_absolute_difference_as_percent_of_the_mean_size": 98.1, "mean_absolute_difference_in_changes_between_members_as_percent_of_their_mean_size": 304.4}}}, {"quantity": "the energy for the atom to leave with its ligands, in eV", "methods_and_checks": ["A model of a step in thermal atomic layer etching. Materials and reagents are varied systematically, so this pair needn't be a known or workable etch. Each value is the energy of its equation's right side less the left, so a large positive one is a very unfavourable step. What isn't in square brackets is a gas. Each gas is the one written molecule, though some would condense or form dimers, as those of Al and Ga do strongly. Plane-wave PAW DFT, with no zero-point terms. Learned potentials proposed the structures, r²SCAN+rVV10 converged them, and any other method is a single point on those. RPBE has no dispersion term, so can put a state that dispersion binds, as it does a large adsorbed molecule, far too high. This sort of step hasn't been checked against measurements on surfaces."], "members": [{"member": "CH₃COO", "note": "[Ni with 1 CH₃COO] → [flat surface] + Ni(CH₃COO).", "r²SCAN+rVV10": 3.74, "rev-vdW-DF2": 3.48, "RPBE": 2.47}, {"member": "HCOO", "note": "[Ni with 1 HCOO] → [flat surface] + Ni(HCOO).", "r²SCAN+rVV10": 3.75, "rev-vdW-DF2": 3.5, "RPBE": 2.53}, {"member": "hfac", "note": "[Ni with 1 hfac] → [flat surface] + Ni(hfac). A ligand's carbon atoms bond to the terrace. The surface has reduced one hfac or more, by their Bader charges.", "r²SCAN+rVV10": 3.45, "rev-vdW-DF2": 2.65, "RPBE": 0.23}, {"member": "tfac", "note": "[Ni with 1 tfac] → [flat surface] + Ni(tfac). A ligand's carbon atoms bond to the terrace.", "r²SCAN+rVV10": 3.31, "rev-vdW-DF2": 2.7, "RPBE": 0.66}], "agreement": {"margin": 0.03, "all methods but RPBE": {"on_each_member's_sign": {"agree": 4, "disagree": 0}, "on_each_pair's_order": {"agree": 4, "disagree": 1, "too_close_to_tell": 1}}, "all methods": {"on_each_member's_sign": {"agree": 4, "disagree": 0}, "on_each_pair's_order": {"agree": 4, "disagree": 1, "too_close_to_tell": 1}}, "rev-vdW-DF2 against r²SCAN+rVV10": {"on_each_member's_sign": {"agree": 4, "disagree": 0}, "on_each_pair's_order": {"agree": 4, "disagree": 1, "too_close_to_tell": 1}, "mean_difference": -0.48, "mean_absolute_difference_as_percent_of_the_mean_size": 13.5, "mean_absolute_difference_in_changes_between_members_as_percent_of_their_mean_size": 124.2}, "RPBE against r²SCAN+rVV10": {"on_each_member's_sign": {"agree": 4, "disagree": 0}, "on_each_pair's_order": {"agree": 4, "disagree": 1, "too_close_to_tell": 1}, "mean_difference": -2.09, "mean_absolute_difference_as_percent_of_the_mean_size": 58.7, "mean_absolute_difference_in_changes_between_members_as_percent_of_their_mean_size": 458.4}}}, {"quantity": "the energy of the whole removal from this site, in eV", "methods_and_checks": ["A model of a step in thermal atomic layer etching. Materials and reagents are varied systematically, so this pair needn't be a known or workable etch. Each value is the energy of its equation's right side less the left, so a large positive one is a very unfavourable step. What isn't in square brackets is a gas. Each gas is the one written molecule, though some would condense or form dimers, as those of Al and Ga do strongly. Plane-wave PAW DFT, with no zero-point terms. Learned potentials proposed the structures, r²SCAN+rVV10 converged them, and any other method is a single point on those. RPBE has no dispersion term, so can put a state that dispersion binds, as it does a large adsorbed molecule, far too high. This sort of step hasn't been checked against measurements on surfaces."], "members": [{"member": "CH₃COO", "note": "[surface] + CH₃COOH → [flat surface] + Ni(CH₃COO) + 0.5 H₂.", "r²SCAN+rVV10": 2.02, "rev-vdW-DF2": 2.21, "RPBE": 1.86}, {"member": "HCOO", "note": "[surface] + HCOOH → [flat surface] + Ni(HCOO) + 0.5 H₂.", "r²SCAN+rVV10": 2.03, "rev-vdW-DF2": 2.23, "RPBE": 1.86}, {"member": "hfac", "note": "[surface] + Hhfac → [flat surface] + Ni(hfac) + 0.5 H₂.", "r²SCAN+rVV10": 1.02, "rev-vdW-DF2": 1.18, "RPBE": 0.93}, {"member": "tfac", "note": "[surface] + Htfac → [flat surface] + Ni(tfac) + 0.5 H₂.", "r²SCAN+rVV10": 1.2, "rev-vdW-DF2": 1.34, "RPBE": 1.09}], "agreement": {"margin": 0.03, "all methods but RPBE": {"on_each_member's_sign": {"agree": 4, "disagree": 0}, "on_each_pair's_order": {"agree": 5, "disagree": 0, "too_close_to_tell": 1}}, "all methods": {"on_each_member's_sign": {"agree": 4, "disagree": 0}, "on_each_pair's_order": {"agree": 5, "disagree": 0, "too_close_to_tell": 1}}, "rev-vdW-DF2 against r²SCAN+rVV10": {"on_each_member's_sign": {"agree": 4, "disagree": 0}, "on_each_pair's_order": {"agree": 5, "disagree": 0, "too_close_to_tell": 1}, "mean_difference": 0.173, "mean_absolute_difference_as_percent_of_the_mean_size": 11.0, "mean_absolute_difference_in_changes_between_members_as_percent_of_their_mean_size": 5.5}, "RPBE against r²SCAN+rVV10": {"on_each_member's_sign": {"agree": 4, "disagree": 0}, "on_each_pair's_order": {"agree": 5, "disagree": 0, "too_close_to_tell": 1}, "mean_difference": -0.132, "mean_absolute_difference_as_percent_of_the_mean_size": 8.5, "mean_absolute_difference_in_changes_between_members_as_percent_of_their_mean_size": 7.5}}}, {"quantity": "the energy of the whole removal from the bulk crystal, in eV", "methods_and_checks": ["A model of a step in thermal atomic layer etching. Materials and reagents are varied systematically, so this pair needn't be a known or workable etch. Each value is the energy of its equation's right side less the left, so a large positive one is a very unfavourable step. What isn't in square brackets is a gas. Each gas is the one written molecule, though some would condense or form dimers, as those of Al and Ga do strongly. Plane-wave PAW DFT, with no zero-point terms. Learned potentials proposed the structures, r²SCAN+rVV10 converged them, and any other method is a single point on those. RPBE has no dispersion term, so can put a state that dispersion binds, as it does a large adsorbed molecule, far too high. This sort of step hasn't been checked against measurements on surfaces."], "members": [{"member": "CH₃COO", "note": "[Ni's share of the crystal] + CH₃COOH → Ni(CH₃COO) + 0.5 H₂.", "r²SCAN+rVV10": 3.32, "rev-vdW-DF2": 3.35, "RPBE": 2.86}, {"member": "HCOO", "note": "[Ni's share of the crystal] + HCOOH → Ni(HCOO) + 0.5 H₂.", "r²SCAN+rVV10": 3.34, "rev-vdW-DF2": 3.37, "RPBE": 2.86}, {"member": "hfac", "note": "[Ni's share of the crystal] + Hhfac → Ni(hfac) + 0.5 H₂.", "r²SCAN+rVV10": 2.33, "rev-vdW-DF2": 2.32, "RPBE": 1.93}, {"member": "tfac", "note": "[Ni's share of the crystal] + Htfac → Ni(tfac) + 0.5 H₂.", "r²SCAN+rVV10": 2.5, "rev-vdW-DF2": 2.48, "RPBE": 2.09}], "agreement": {"margin": 0.03, "all methods but RPBE": {"on_each_member's_sign": {"agree": 4, "disagree": 0}, "on_each_pair's_order": {"agree": 5, "disagree": 0, "too_close_to_tell": 1}}, "all methods": {"on_each_member's_sign": {"agree": 4, "disagree": 0}, "on_each_pair's_order": {"agree": 5, "disagree": 0, "too_close_to_tell": 1}}, "rev-vdW-DF2 against r²SCAN+rVV10": {"on_each_member's_sign": {"agree": 4, "disagree": 0}, "on_each_pair's_order": {"agree": 5, "disagree": 0, "too_close_to_tell": 1}, "mean_difference": 0.0075, "mean_absolute_difference_as_percent_of_the_mean_size": 0.8, "mean_absolute_difference_in_changes_between_members_as_percent_of_their_mean_size": 4.9}, "RPBE against r²SCAN+rVV10": {"on_each_member's_sign": {"agree": 4, "disagree": 0}, "on_each_pair's_order": {"agree": 5, "disagree": 0, "too_close_to_tell": 1}, "mean_difference": -0.438, "mean_absolute_difference_as_percent_of_the_mean_size": 15.2, "mean_absolute_difference_in_changes_between_members_as_percent_of_their_mean_size": 7.5}}}]}